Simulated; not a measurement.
{"property": "nucleation of a metal on a surface: a small cluster, flat against heaped", "metal": "Nb", "atoms": 2, "substrate": "bare TaC(100)", "series": ["Nb clusters on bare TaC(100), by the number of atoms", "Clusters of 2 atoms on bare TaC(100), by the metal", "Clusters of 2 Nb atoms, by the substrate"], "slab": "The slab was cut from the bulk crystal, with 4 atomic layers. The lowest 2 are held at the bulk's places. Its cell has 104 atoms. ", "method": "Plane-wave PAW DFT, with a dipole correction, a 3×3 k-mesh and 0.15 eV of Gaussian smearing, from which the energies are extrapolated to none. r²SCAN+rVV10 (cutoff 450 eV) chose the structures. RPBE (420 eV) and PBEsol (420 eV) relaxed those again wherever they give a value, with no wider search. All are on r²SCAN+rVV10's lattice. In the DFT code each final energy had a search for lower electronic states with collinear spins, which doesn't try every magnetic order. There is no spin–orbit, zero-point or thermal term, and no vibrations were calculated. The free atom is in each method's lowest state, which needn't be the real atom's.", "search": "The learned potentials PET-MAD-S v1.6.0 and PET-OMat-S v1.0.0 (with D3) and a third one relaxed 350 random, grown and altered starts, and any that split or came within 4.3 Å of its periodic image was dropped. r²SCAN+rVV10 at 450 eV on a 2×2 k-mesh shifted off Γ began to relax 6 of their low structures, and went on with 1, of which 1 had the full settings. A potential also chose some of the relaxations' steps, but every structure here ends on DFT's own forces (at most 0.06 eV/Å, or 0.08 in the other relaxed methods).", "definitions": "A cluster is heaped if an atom sits on top of others, or stands over 1.2 Å above one and clearly further from the slab, so an upright one counts. Any other is called flat, and can be tilted, puckered or even three-dimensional. Either may be a saddle. One under which a bond of the slab has parted counts apart, as reacted. Reactions, alloying and defects weren't searched for. But for their difference, the energies are of the lower of flat and heaped, and a positive binding is a gain.", "known_errors": "This method missed our own marks against measurements. In r²SCAN+rVV10, dimers' binding on metals had a median error of 47% (0.09 eV; always guessing the measured median gives 34%), too strong in 6 of 14, with the right sign in 10 of 11 changes over 0.1 eV. Lone atoms' binding, nearly all on metals, had a median error of 26% (0.53 eV; always guessing the measured median gives 15%), too strong in 21 of 26, with the right sign in 48 of 62 changes over 0.1 eV. Whether the flat cluster of six is the lower gave the observed wetting in 50 of 59 pairs, and wrongly said 'wets' in 9 and 'does not wet' in 0, while guessing that metals alone are wetted gets 50. No nitride, silica or passivated face was among these. A search of twice the effort from another seed, on 25 random pairs of this sort, ended over 0.1 eV lower for 8 of 129 structures and as much higher for 1 (by at most 1.2 eV, or 11% of that one's binding against free atoms). It found 6 forms that the first hadn't, and missed 3. With a denser mesh (and a metal one layer thicker) or a wider sheet, the binding per atom of 12 clusters of four against free atoms moved by at most 0.09 eV (2%). Heaped less flat moved by at most 0.11 eV (10% of its mean size), but for one case whose new search missed the lowest heap, by 2.0 eV.", "doubts": ["Some of these results are doubtful; see the notes after them."], "energies_eV": {"binding per atom, against lone adatoms": {"r²SCAN+rVV10": 0.92, "RPBE": 0.99, "PBEsol": 1.13}, "binding of the last atom, against a lone adatom": {"r²SCAN+rVV10": 1.84, "RPBE": 1.99, "PBEsol": 2.25}, "energy per atom over the bulk metal": {"r²SCAN+rVV10": 1.51, "RPBE": 1.43, "PBEsol": 1.49}, "binding per atom, against free atoms": {"r²SCAN+rVV10": 5.25, "RPBE": 4.96, "PBEsol": 6.21}}, "agreement_on_the_sign": {"binding per atom, against lone adatoms": "all 3 methods agree"}, "forms_not_found": {"heaped": "The potentials' search gave no heaped structure, so DFT tried none."}, "structures_in_r²SCAN+rVV10": {"surface_cell_ang": [[11.35, 0.0], [0.0, 11.35]], "flat": {"shape": "a line", "raised_atoms": 0, "distances_between_neighbours_ang": [2.32], "each_atom's_nearest_in_the_slab_ang": ["C 2.06", "C 2.06"], "heights_over_the_clean_slab's_highest_atom_but_H_ang": [1.98, 1.98], "largest_move_of_a_slab_atom_but_H_ang": 0.15, "bader_charge_e": 0.66, "atoms'_Hirshfeld_moments_muB": [0.2, 0.2], "moment_of_the_cell_muB": 0.3, "work_function_eV": 3.32, "binding_within_the_cluster_lifted_off_and_frozen_eV": 3.07, "binding_of_that_frozen_cluster_to_the_slab_eV": 7.43, "distance_to_its_periodic_image_ang": 9.5, "atoms_from_its_middle_ang": ["Nb -0.96 0.65 0.00", "Nb 0.96 -0.65 0.00"], "nearest_slab_atoms_ang": ["C 1.29 -0.87 -2.02", "C -1.29 0.87 -2.02", "Ta -0.95 -1.41 -2.08", "Ta 0.95 1.41 -2.08", "Ta -1.76 3.10 -2.10", "Ta 1.76 -3.10 -2.10", "Ta -3.55 0.43 -2.11", "Ta 3.55 -0.43 -2.11"]}}, "lone_adatom": {"binding_against_the_free_atom_eV": {"r²SCAN+rVV10": 4.33, "RPBE": 3.96, "PBEsol": 5.09}, "in_r²SCAN+rVV10": {"each_atom's_nearest_in_the_slab_ang": ["C 1.94"], "heights_over_the_clean_slab's_highest_atom_but_H_ang": [1.84], "largest_move_of_a_slab_atom_but_H_ang": 0.14, "bader_charge_e": 0.41, "atoms'_Hirshfeld_moments_muB": [0.0], "moment_of_the_cell_muB": 0.0, "work_function_eV": 3.18}}, "free_atom's_unpaired_electrons": {"r²SCAN+rVV10": 5.0, "RPBE": 5.0, "PBEsol": 5.0}, "bulk_metal_cohesive_energy_eV": {"r²SCAN+rVV10": 6.76, "RPBE": 6.39, "PBEsol": 7.7}, "clean_slab_in_r²SCAN+rVV10": {"work_function_eV": 3.57}, "notes_on_the_results": {"doubts": ["The program questioned the state or energy of the free atom in PBEsol (fractionally_occupied_shell)."]}, "run_times": ["relaxations with a learned potential, and not DFT, 5 runs (105 to 106 atoms): 1 to 11 s each on one shared H100.", "search for a cluster's structures on the learned potential PET-MAD-S v1.6.0, 2 runs (105 to 106 atoms): 196 to 336 s each on 8 vCPUs (AMD EPYC, Intel Xeon).", "search for a cluster's structures on the learned potential PET-OMat-S v1.0.0, 2 runs (105 to 106 atoms): 149 to 293 s each on 8 vCPUs (AMD EPYC).", "r²SCAN+rVV10 points of a first look at a cluster, in the DFT code, 4 runs (105 to 106 atoms): 12 to 17 s each on one H100.", "r²SCAN+rVV10 points of a first look at a cluster (first steps chosen on PET-MAD-S v1.6.0, corrected to them), in the DFT code, 4 runs (105 to 106 atoms): 20 to 27 s each on one H100.", "r²SCAN+rVV10 points of a first look at a cluster (first steps chosen on PET-OMat-S v1.0.0, corrected to them), in the DFT code, 4 runs (105 to 106 atoms): 18 to 22 s each on one H100.", "r²SCAN+rVV10 points that relax a cluster, with the search for lower states, in the DFT code (106 atoms): 172 s on one H100.", "RPBE points that relax a cluster, with the search for lower states, in the DFT code (106 atoms): 56 s on one H100.", "PBEsol points that relax a cluster, with the search for lower states, in the DFT code (106 atoms): 41 s on one H100.", "r²SCAN+rVV10 single points of a cluster lifted off its slab, with the search for lower states, in the DFT code (2 atoms): 17 s on one H100.", "r²SCAN+rVV10 relaxation of a clean slab (104 atoms): 1,177 s on 16 vCPUs (AMD EPYC).", "test of whether clusters break a slab's bonds, on the learned potential PET-MAD-S v1.6.0 (108 atoms): 138 s on 4 vCPUs (AMD EPYC).", "test of whether clusters break a slab's bonds, on the learned potential PET-OMat-S v1.0.0 (108 atoms): 93 s on 4 vCPUs (AMD EPYC).", "drawing of a cluster's random starts, 14 runs (105 to 110 atoms): 2 to 5 s each on 4 vCPUs (AMD EPYC, Intel Xeon).", "r²SCAN+rVV10 points that relax a cluster, with the search for lower states (first steps chosen on PET-OMat-S v1.0.0, corrected to them), in the DFT code (105 atoms): 136 s on one H100.", "r²SCAN+rVV10 points that relax a cluster, with the search for lower states (first steps chosen on PET-MAD-S v1.6.0, corrected to them), in the DFT code (105 atoms): 58 s on one H100.", "RPBE relaxation of a clean slab, 2 runs (104 atoms): 43 to 928 s each on 16 vCPUs (AMD EPYC, Intel Xeon).", "RPBE points that relax a cluster, with the search for lower states (first steps chosen on PET-OMat-S v1.0.0, corrected to them), in the DFT code (105 atoms): 44 s on one H100.", "PBEsol relaxation of a clean slab, 2 runs (104 atoms): 40 to 689 s each on 16 vCPUs (AMD EPYC, Intel Xeon).", "PBEsol points that relax a cluster, with the search for lower states (first steps chosen on PET-OMat-S v1.0.0, corrected to them), in the DFT code (105 atoms): 39 s on one H100.", "r²SCAN+rVV10 single point of a clean slab, with the search for lower states, in the DFT code (104 atoms): 771 s on 16 vCPUs (AMD EPYC).", "r²SCAN+rVV10 states of a free atom in the DFT code (1 atoms): 89 s on 8 vCPUs (AMD EPYC).", "r²SCAN+rVV10 relaxation of a bulk metal in the DFT code (1 atoms): 10 s on 8 vCPUs (AMD EPYC).", "RPBE single point of a clean slab, with the search for lower states, in the DFT code (104 atoms): 477 s on 16 vCPUs (AMD EPYC).", "RPBE states of a free atom in the DFT code (1 atoms): 17 s on 8 vCPUs (AMD EPYC).", "RPBE relaxation of a bulk metal in the DFT code (1 atoms): 8 s on 8 vCPUs (AMD EPYC).", "PBEsol single point of a clean slab, with the search for lower states, in the DFT code (104 atoms): 476 s on 16 vCPUs (AMD EPYC).", "PBEsol states of a free atom in the DFT code (1 atoms): 28 s on 8 vCPUs (AMD EPYC).", "PBEsol relaxation of a bulk metal in the DFT code (1 atoms): 8 s on 8 vCPUs (AMD EPYC)."]}